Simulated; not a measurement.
{"material": "R-3m Ba₃P₂O₈(0001) on P-3m1 La₂O₂Se(0001)", "family": "junctions of semiconductors and insulators", "design": {"substrate": "La2O2Se", "film": "Ba3P2O8", "fit": 1}, "method": "One abrupt interface between two stoichiometric slabs in vacuum, at 0 K, with the film strained to the substrate. Indices are on the axes of each space group's standard setting. Each crystal was relaxed beforehand in r²SCAN+rVV10 in VASP. The learned potential PET-MAD ranked its faces and endings, and with D3 chose the arrangement, and but for magnetic metals and some other magnets set the film's thinning and inner displacements and each slab's far face, which DFT holds as they are. r²SCAN+rVV10 in our DFT code (PAW, 480 eV, dipole correction) relaxed up to 6 Å on each side of the interface, and the same atoms of each slab alone, for up to three pairs of endings. The values are those of the pair with the highest work of separation less the cost of its two cuts, which is the potential's less what the bare slabs gain in DFT. Band edges are those of the unstrained bulk crystals in HSE06, plus any spin–orbit shift from r²SCAN in VASP, lined up by the atoms' potentials in each slab's middle, and followed to the interface along any field there.", "check_against_measurements": {"summary": "The valence offsets were compared with published measurements on 103 pairs, whatever face was measured, and the conduction offsets on 40, many of them derived from measured gaps. They were 0.91 and 0.93 eV off (root mean square). Half of the valence offsets were within 0.38 eV, but 19 missed by over 1 eV, and the worst by 3.9 eV. Sorted afterwards, those with a face that is said to be made neutral by a partly filled plane, or with a warning of a field, did no better than predicting no change, and those with a gap of over 6 eV were about 1.2 eV off. The work and the dipole are unchecked. About a fifth of the library was added after this comparison: most of its magnets, ordered alloys and semimetals, every crystal of over 24 atoms, and those with Pr, Nd or a noble gas.", "properties": {"valence offset": {"bar": "missed, with a mean error in a change of 0.92 eV, against a bar of 0.35 and 1.76 for predicting no change", "least_change_taken_as_resolved": "0.95 eV"}, "conduction offset": {"bar": "missed, with a mean error in a change of 0.70 eV, against a bar of 0.35 and 1.42 for predicting no change", "least_change_taken_as_resolved": "0.95 eV"}}}, "known_limit": "Our DFT code often warns that a k-mesh, which is shifted off Γ, lacks the crystal's symmetry. For 107 bulk crystals with that warning, the HSE06 gaps were within 0.1 eV of VASP's. Its effect on the slabs is untested.", "warnings": ["Nothing tests how far the two crystals would react in time, or whether this interface could be grown. Other faces, endings or oxygen contents can give very different values."], "caution": "Some of these results are doubtful; see the notes after them.", "substrate": {"formula": "La2O2Se", "space_group": "P-3m1", "lattice_lengths_A": [4.074, 4.074, 7.153], "face": "(0001)", "cells_in_the_ending": 1, "outer_planes_before_relaxing": "O, La at 0.6 Å, Se at 2.7 Å", "on_the_relaxed_bare_face": "each element's outermost atom lies at a depth of 0.0 Å for O, 0.6 Å for La and 2.6 Å for Se", "hse06_gap_eV": 3.26, "r2scan_rvv10_gap_without_spin_orbit_coupling_eV": 2.71, "spin_orbit_coupling_included": true, "bare_ionisation_energy_eV": 4.81, "bare_electron_affinity_eV": 1.55}, "film": {"formula": "Ba3P2O8", "space_group": "R-3m", "lattice_lengths_A": [5.575, 5.575, 20.902], "face": "(0001)", "cells_in_the_ending": 1, "outer_planes_before_relaxing": "Ba, O₃ at 0.5 Å, P at 1.1 Å, BaO₂ at 2.6 Å", "on_the_relaxed_bare_face": "each element's outermost atom lies at a depth of 0.0 Å for Ba, 0.5 Å for O and 1.0 Å for P", "note": "The lattice lengths are the unstrained crystal's, and the bare levels the strained film's.", "hse06_gap_eV": 7.06, "r2scan_rvv10_gap_without_spin_orbit_coupling_eV": 5.98, "spin_orbit_coupling_included": true, "bare_ionisation_energy_eV": 4.99, "bare_electron_affinity_eV": -2.07}, "fit": "4 cells of Ba₃P₂O₈(0001) on 7 of La₂O₂Se(0001), with [2-1-10] along [5-4-10], in 100.6 Å² and 261 atoms; the film is strained by −3.3% and −3.3% in the plane and +2.9% along its normal", "values": {"valence_offset_eV": -2.25, "conduction_offset_eV": 1.55, "work_of_separation_J_per_m2": 0.44, "shortest_distance_across_A": 2.55, "interface_dipole_eV": -2.07, "alignment": "straddling (type I), with the lower conduction edge in La₂O₂Se and the higher valence edge in La₂O₂Se"}, "standard_errors": {}, "definitions": {"valence_offset_eV": "The film's valence edge less the substrate's.", "conduction_offset_eV": "The film's conduction edge less the substrate's.", "work_of_separation_J_per_m2": "The energy to part the interface into two relaxed slabs, with the film still strained.", "shortest_distance_across_A": "The shortest distance between an atom of the substrate and one of the film.", "interface_dipole_eV": "How far joining raises the film's levels against the substrate's, from where a common vacuum level puts them."}, "search": ["the learned potential PET-MAD, with D3's dispersion, relaxed 32 placings, and has a work of separation of 0.54 J/m² for this one", "La₂O₂Se ends, before relaxing and in one cell of its face, in O, La at 0.6 Å, Se at 2.7 Å", "Ba₃P₂O₈ ends, before relaxing and in one cell of its face, in Ba, O₃ at 0.5 Å, P at 1.1 Å, BaO₂ at 2.6 Å"], "other_endings": [], "bonding": "shortest distance across 2.55 Å (O–La, the film's atom first); contacts within 1.17 times their covalent radii and 0.7 Å of both atoms' shortest: O–La 3.0 per nm² at 2.55–2.56 Å, Ba–O 3.0 per nm² at 2.74 Å, Ba–La 1.0 per nm² at 3.58 Å", "structure": {"cell_A": [[-2.037, 10.585, 0.0], [-8.148, -7.056, 0.0], [0.0, 0.0, 56.0]], "symbols": "O La Se La O O La Se La O O La Se La O O La Se La O O La Se La O O La Se La O O La Se La O O La Se La O O La Se La O O La Se La O O La Se La O O La Se La O O La Se La O O La Se La O O La Se La O O La Se La O O La Se La O O La Se La O O La Se La O O La Se La O O La Se La O Ba O O O P O Ba O P O O O Ba Ba O O O P O Ba O P O O O Ba Ba O O O P O Ba O P O O O Ba Ba O O O P O Ba O P O O O Ba Ba O O O P O Ba O P O O O Ba Ba O O O P O Ba O P O O O Ba Ba O O O P O Ba O P O O O Ba Ba O O O P O Ba O P O O O Ba Ba O O O P O Ba O P O O O Ba Ba O O O P O Ba O P O O O Ba Ba O O O P O Ba O P O O O Ba Ba O O O P O Ba O P O O O Ba", "substrate_atoms": 105, "positions_from_the_learned_potential_A": [[-6.11, -1.18, 7.01], [-4.08, -2.35, 7.55], [-6.11, -3.53, 9.63], [-6.11, -1.18, 11.71], [-4.07, -2.35, 12.34], [-6.11, -1.18, 14.11], [-4.07, -2.35, 14.74], [-6.11, -3.53, 16.8], [-6.11, -1.18, 18.86], [-4.07, -2.35, 19.49], [-6.11, -1.18, 21.26], [-4.07, -2.35, 21.89], [-6.08, -3.58, 23.92], [-6.11, -1.18, 25.77], [-4.09, -2.18, 26.56], [-8.15, 2.35, 7.01], [-6.11, 1.18, 7.55], [-8.15, 0.0, 9.63], [-8.15, 2.35, 11.71], [-6.11, 1.18, 12.34], [-8.15, 2.35, 14.11], [-6.11, 1.18, 14.74], [-8.15, 0.0, 16.8], [-8.15, 2.35, 18.86], [-6.11, 1.18, 19.49], [-8.15, 2.35, 21.26], [-6.12, 1.19, 21.89], [-8.22, 0.0, 23.92], [-8.2, 2.26, 26.04], [-6.25, 1.07, 26.56], [-4.08, 2.35, 7.01], [-2.04, 1.18, 7.55], [-4.07, 0.0, 9.63], [-4.07, 2.35, 11.71], [-2.04, 1.18, 12.34], [-4.07, 2.35, 14.11], [-2.04, 1.18, 14.74], [-4.07, 0.0, 16.8], [-4.07, 2.35, 18.86], [-2.04, 1.18, 19.49], [-4.07, 2.35, 21.26], [-2.03, 1.19, 21.89], [-4.04, 0.06, 23.92], [-4.18, 2.41, 26.11], [-1.99, 1.33, 26.74], [-6.11, 5.88, 7.01], [-4.08, 4.7, 7.55], [-6.11, 3.53, 9.63], [-6.11, 5.88, 11.71], [-4.07, 4.7, 12.34], [-6.11, 5.88, 14.11], [-4.07, 4.7, 14.74], [-6.11, 3.53, 16.8], [-6.11, 5.88, 18.86], [-4.07, 4.7, 19.49], [-6.11, 5.88, 21.26], [-4.08, 4.71, 21.92], [-6.19, 3.5, 23.95], [-6.01, 5.95, 26.1], [-4.07, 4.7, 26.06], [-8.15, -4.71, 7.01], [-8.15, 4.7, 7.55], [-0.0, 0.0, 9.63], [-8.15, -4.7, 11.71], [-8.15, 4.7, 12.34], [-8.15, -4.7, 14.11], [-8.15, 4.7, 14.74], [0.0, 0.0, 16.8], [-8.15, -4.7, 18.86], [-8.15, 4.7, 19.49], [-8.15, -4.7, 21.26], [-8.15, 4.69, 21.89], [-0.0, 0.0, 24.0], [-8.04, -4.7, 26.04], [-8.03, 4.58, 26.74], [-2.04, 5.88, 7.01], [-8.15, -2.35, 7.55], [-2.04, 3.53, 9.63], [-2.04, 5.88, 11.71], [-8.15, -2.35, 12.34], [-2.04, 5.88, 14.11], [-8.15, -2.35, 14.74], [-2.04, 3.53, 16.8], [-2.04, 5.88, 18.86], [-8.15, -2.35, 19.49], [-2.04, 5.88, 21.26], [-8.15, -2.36, 21.89], [-1.97, 3.48, 23.94], [-2.04, 5.76, 26.1], [-7.99, -2.42, 26.56], [-2.04, -1.18, 7.01], [-2.04, 8.23, 7.55], [-4.07, 7.06, 9.63], [-2.04, -1.18, 11.71], [-2.04, 8.23, 12.34], [-2.04, -1.18, 14.11], [-2.04, 8.23, 14.74], [-4.07, 7.06, 16.8], [-2.04, -1.18, 18.86], [-2.04, 8.23, 19.49], [-2.04, -1.18, 21.26], [-2.05, 8.24, 21.89], [-4.07, 7.14, 23.95], [-2.1, -1.08, 26.04], [-2.19, 8.2, 26.74], [-9.16, -1.75, 48.99], [-6.65, -2.75, 48.5], [-8.53, -4.37, 48.5], [-6.18, -5.19, 48.51], [-7.12, -4.11, 47.95], [-7.12, -4.11, 46.41], [-2.03, 2.37, 46.41], [-9.15, -1.75, 46.35], [-5.08, 1.78, 44.81], [-1.49, 3.94, 44.27], [-3.67, 2.04, 44.27], [-0.93, 1.11, 44.27], [-7.12, -4.11, 43.7], [-2.03, 2.36, 41.93], [-7.66, -5.69, 41.36], [-5.48, -3.78, 41.36], [-8.22, -2.85, 41.37], [-5.08, 1.78, 40.82], [-8.14, -7.05, 39.28], [-7.12, -4.1, 39.23], [-2.03, 2.36, 39.18], [-2.03, 2.36, 37.65], [-2.51, 1.0, 37.1], [-0.61, 2.63, 37.1], [-2.97, 3.46, 37.1], [-8.14, -7.05, 36.53], [-7.12, -4.11, 34.77], [-1.57, 3.75, 34.2], [-3.47, 2.12, 34.21], [-1.1, 1.29, 34.15], [-2.05, 2.4, 33.65], [-2.13, 2.47, 32.11], [-8.14, -7.04, 32.03], [-7.13, -4.18, 32.07], [-7.13, -4.11, 30.53], [-7.6, -5.46, 29.94], [-5.72, -3.83, 29.99], [-8.08, -3.02, 30.02], [-1.98, 2.27, 29.35], [-4.07, -3.52, 48.99], [-3.59, 6.07, 48.5], [-5.48, 4.45, 48.5], [-3.13, 3.63, 48.51], [-4.07, 4.71, 47.95], [-4.06, 4.71, 46.41], [-7.12, 4.13, 46.41], [-6.1, 7.07, 46.35], [-8.14, -7.04, 44.81], [-6.58, 5.71, 44.27], [-8.76, 3.8, 44.27], [-6.02, 2.87, 44.27], [-4.07, 4.71, 43.7], [-7.12, 4.13, 41.93], [-4.61, 3.14, 41.36], [-2.43, 5.04, 41.36], [-5.17, 5.97, 41.37], [-8.14, -7.05, 40.82], [-5.08, 1.78, 39.28], [-4.07, 4.72, 39.23], [-7.12, 4.13, 39.18], [-7.12, 4.13, 37.65], [-7.6, 2.77, 37.1], [-5.7, 4.39, 37.1], [-8.06, 5.22, 37.1], [-5.08, 1.77, 36.53], [-4.07, 4.72, 34.77], [-6.62, 5.5, 34.21], [-8.51, 3.86, 34.14], [-6.14, 3.04, 34.21], [-7.08, 4.13, 33.65], [-6.97, 4.15, 32.11], [-5.05, 1.84, 31.99], [-4.07, 4.72, 30.48], [-4.07, 4.71, 28.94], [-4.43, 3.28, 28.44], [-2.66, 5.11, 28.44], [-5.13, 5.74, 28.44], [-7.23, 4.12, 29.35], [-8.14, -7.05, 48.99], [-7.67, 2.55, 48.5], [-9.55, 0.92, 48.5], [-7.2, 0.1, 48.51], [-8.14, 1.19, 47.95], [-8.14, 1.18, 46.41], [-3.05, 7.66, 46.41], [-10.17, 3.54, 46.35], [-4.06, -3.52, 44.81], [-2.51, 9.24, 44.27], [-4.69, 7.33, 44.27], [-1.95, 6.4, 44.27], [-8.14, 1.19, 43.7], [-3.05, 7.66, 41.93], [-8.68, -0.39, 41.36], [-6.5, 1.51, 41.36], [-9.24, 2.45, 41.37], [-4.07, -3.52, 40.82], [-9.16, -1.75, 39.28], [-8.14, 1.19, 39.23], [-3.05, 7.65, 39.18], [-3.05, 7.66, 37.65], [-3.53, 6.3, 37.1], [-1.63, 7.92, 37.1], [-3.98, 8.75, 37.1], [-9.16, -1.75, 36.53], [-8.14, 1.19, 34.77], [-2.59, 8.99, 34.14], [-4.48, 7.35, 34.21], [-2.12, 6.54, 34.21], [-3.06, 7.62, 33.65], [-3.1, 7.51, 32.12], [-1.06, 5.31, 31.99], [-8.2, 1.2, 32.07], [-8.14, 1.19, 30.53], [-8.61, -0.17, 29.97], [-6.72, 1.48, 30.02], [-9.07, 2.27, 29.94], [-3.0, 7.74, 29.35], [-5.08, 1.77, 48.99], [-2.57, 0.78, 48.5], [-4.46, -0.84, 48.5], [-2.11, -1.67, 48.51], [-3.05, -0.58, 47.95], [-3.04, -0.59, 46.41], [-6.11, -1.16, 46.41], [-5.08, 1.77, 46.35], [-9.16, -1.75, 44.81], [-5.56, 0.42, 44.27], [-7.74, -1.49, 44.27], [-5.0, -2.42, 44.27], [-3.05, -0.58, 43.7], [-6.1, -1.16, 41.93], [-3.59, -2.16, 41.36], [-1.41, -0.25, 41.36], [-4.15, 0.68, 41.37], [-9.16, -1.75, 40.82], [-4.07, -3.52, 39.28], [-3.05, -0.58, 39.23], [-6.1, -1.17, 39.18], [-6.1, -1.16, 37.65], [-6.58, -2.52, 37.1], [-4.69, -0.9, 37.1], [-7.04, -0.07, 37.1], [-4.07, -3.52, 36.53], [-3.05, -0.58, 34.77], [-5.63, 0.2, 34.09], [-7.52, -1.44, 34.1], [-5.15, -2.26, 34.1], [-6.1, -1.17, 33.55], [-6.1, -1.18, 32.02], [-6.07, 7.02, 31.99], [-3.0, -0.56, 32.07], [-3.04, -0.58, 30.53], [-3.51, -1.95, 30.01], [-1.64, -0.32, 29.94], [-3.99, 0.51, 29.99], [-6.1, -1.17, 29.37]], "relaxed_positions_A": [[-6.11, -1.18, 7.01], [-4.08, -2.35, 7.55], [-6.11, -3.53, 9.63], [-6.11, -1.18, 11.71], [-4.07, -2.35, 12.34], [-6.11, -1.18, 14.11], [-4.07, -2.35, 14.74], [-6.11, -3.53, 16.8], [-6.11, -1.18, 18.86], [-4.07, -2.35, 19.49], [-6.11, -1.18, 21.26], [-4.06, -2.35, 21.88], [-6.08, -3.58, 23.92], [-6.11, -1.18, 25.76], [-4.09, -2.18, 26.56], [-8.15, 2.35, 7.01], [-6.11, 1.18, 7.55], [-8.15, 0.0, 9.63], [-8.15, 2.35, 11.71], [-6.11, 1.18, 12.34], [-8.15, 2.35, 14.11], [-6.11, 1.18, 14.74], [-8.15, 0.0, 16.8], [-8.15, 2.35, 18.86], [-6.11, 1.18, 19.49], [-8.15, 2.35, 21.26], [-6.12, 1.19, 21.88], [-8.21, -0.0, 23.92], [-8.2, 2.26, 26.02], [-6.25, 1.07, 26.56], [-4.08, 2.35, 7.01], [-2.04, 1.18, 7.55], [-4.07, 0.0, 9.63], [-4.07, 2.35, 11.71], [-2.04, 1.18, 12.34], [-4.07, 2.35, 14.11], [-2.04, 1.18, 14.74], [-4.07, 0.0, 16.8], [-4.07, 2.35, 18.86], [-2.04, 1.18, 19.49], [-4.07, 2.35, 21.26], [-2.03, 1.19, 21.89], [-4.05, 0.06, 23.92], [-4.18, 2.41, 26.09], [-1.98, 1.33, 26.75], [-6.11, 5.88, 7.01], [-4.08, 4.7, 7.55], [-6.11, 3.53, 9.63], [-6.11, 5.88, 11.71], [-4.07, 4.7, 12.34], [-6.11, 5.88, 14.11], [-4.07, 4.7, 14.74], [-6.11, 3.53, 16.8], [-6.11, 5.88, 18.86], [-4.07, 4.7, 19.49], [-6.11, 5.88, 21.26], [-4.07, 4.7, 21.92], [-6.18, 3.5, 23.96], [-6.01, 5.94, 26.08], [-4.07, 4.7, 26.1], [-8.15, -4.71, 7.01], [-8.15, 4.7, 7.55], [-0.0, 0.0, 9.63], [-8.15, -4.7, 11.71], [-8.15, 4.7, 12.34], [-8.15, -4.7, 14.11], [-8.15, 4.7, 14.74], [0.0, 0.0, 16.8], [-8.15, -4.7, 18.86], [-8.15, 4.7, 19.49], [-8.15, -4.7, 21.26], [-8.14, 4.69, 21.89], [-0.0, 0.0, 23.99], [-8.04, -4.7, 26.02], [-8.04, 4.58, 26.75], [-2.04, 5.88, 7.01], [-8.15, -2.35, 7.55], [-2.04, 3.53, 9.63], [-2.04, 5.88, 11.71], [-8.15, -2.35, 12.34], [-2.04, 5.88, 14.11], [-8.15, -2.35, 14.74], [-2.04, 3.53, 16.8], [-2.04, 5.88, 18.86], [-8.15, -2.35, 19.49], [-2.04, 5.88, 21.26], [-8.15, -2.36, 21.88], [-1.98, 3.48, 23.96], [-2.04, 5.77, 26.08], [-7.99, -2.42, 26.56], [-2.04, -1.18, 7.01], [-2.04, 8.23, 7.55], [-4.07, 7.06, 9.63], [-2.04, -1.18, 11.71], [-2.04, 8.23, 12.34], [-2.04, -1.18, 14.11], [-2.04, 8.23, 14.74], [-4.07, 7.06, 16.8], [-2.04, -1.18, 18.86], [-2.04, 8.23, 19.49], [-2.04, -1.18, 21.26], [-2.05, 8.23, 21.89], [-4.06, 7.13, 23.96], [-2.09, -1.08, 26.02], [-2.2, 8.21, 26.75], [-9.16, -1.75, 48.98], [-6.65, -2.75, 48.49], [-8.53, -4.37, 48.49], [-6.18, -5.19, 48.5], [-7.12, -4.11, 47.94], [-7.12, -4.11, 46.4], [-2.03, 2.37, 46.4], [-9.15, -1.76, 46.34], [-5.08, 1.77, 44.8], [-1.49, 3.94, 44.26], [-3.67, 2.04, 44.26], [-0.93, 1.1, 44.26], [-7.12, -4.11, 43.69], [-2.03, 2.36, 41.92], [-7.66, -5.69, 41.35], [-5.48, -3.78, 41.35], [-8.22, -2.85, 41.35], [-5.09, 1.77, 40.8], [-8.14, -7.05, 39.27], [-7.12, -4.1, 39.22], [-2.03, 2.36, 39.17], [-2.03, 2.36, 37.64], [-2.51, 1.0, 37.09], [-0.61, 2.63, 37.09], [-2.97, 3.46, 37.09], [-8.14, -7.05, 36.52], [-7.12, -4.11, 34.75], [-1.58, 3.75, 34.21], [-3.47, 2.12, 34.22], [-1.1, 1.29, 34.16], [-2.05, 2.39, 33.65], [-2.13, 2.47, 32.12], [-8.14, -7.05, 32.03], [-7.13, -4.17, 32.09], [-7.13, -4.11, 30.54], [-7.6, -5.46, 29.96], [-5.72, -3.83, 30.0], [-8.08, -3.02, 30.03], [-1.98, 2.27, 29.33], [-4.07, -3.52, 48.98], [-3.59, 6.07, 48.49], [-5.48, 4.45, 48.49], [-3.13, 3.63, 48.5], [-4.07, 4.71, 47.94], [-4.06, 4.71, 46.4], [-7.12, 4.13, 46.4], [-6.1, 7.07, 46.34], [-8.14, -7.05, 44.8], [-6.58, 5.71, 44.26], [-8.76, 3.8, 44.26], [-6.02, 2.87, 44.26], [-4.07, 4.71, 43.69], [-7.12, 4.13, 41.92], [-4.61, 3.13, 41.35], [-2.43, 5.04, 41.35], [-5.17, 5.97, 41.35], [-8.14, -7.05, 40.8], [-5.08, 1.77, 39.27], [-4.07, 4.72, 39.22], [-7.12, 4.13, 39.17], [-7.12, 4.13, 37.64], [-7.6, 2.77, 37.09], [-5.7, 4.39, 37.09], [-8.06, 5.22, 37.09], [-5.08, 1.77, 36.52], [-4.07, 4.71, 34.75], [-6.62, 5.49, 34.22], [-8.51, 3.86, 34.16], [-6.15, 3.04, 34.22], [-7.08, 4.13, 33.65], [-6.98, 4.15, 32.12], [-5.05, 1.84, 31.98], [-4.07, 4.71, 30.51], [-4.07, 4.71, 28.97], [-4.44, 3.28, 28.48], [-2.65, 5.1, 28.47], [-5.12, 5.75, 28.47], [-7.23, 4.13, 29.33], [-8.14, -7.05, 48.98], [-7.67, 2.54, 48.49], [-9.55, 0.92, 48.49], [-7.2, 0.1, 48.5], [-8.14, 1.18, 47.94], [-8.14, 1.18, 46.4], [-3.05, 7.66, 46.4], [-10.17, 3.54, 46.34], [-4.07, -3.52, 44.8], [-2.51, 9.24, 44.26], [-4.69, 7.33, 44.26], [-1.95, 6.4, 44.26], [-8.14, 1.18, 43.69], [-3.05, 7.65, 41.92], [-8.68, -0.39, 41.35], [-6.5, 1.51, 41.35], [-9.24, 2.44, 41.35], [-4.07, -3.52, 40.8], [-9.16, -1.75, 39.27], [-8.14, 1.19, 39.22], [-3.05, 7.65, 39.17], [-3.05, 7.65, 37.64], [-3.53, 6.3, 37.09], [-1.63, 7.92, 37.09], [-3.99, 8.75, 37.09], [-9.16, -1.76, 36.52], [-8.14, 1.19, 34.75], [-2.59, 8.99, 34.15], [-4.48, 7.35, 34.22], [-2.12, 6.53, 34.22], [-3.06, 7.62, 33.66], [-3.1, 7.51, 32.13], [-1.07, 5.31, 31.99], [-8.19, 1.21, 32.09], [-8.14, 1.19, 30.54], [-8.6, -0.17, 29.99], [-6.72, 1.47, 30.03], [-9.07, 2.28, 29.96], [-3.0, 7.74, 29.33], [-5.08, 1.77, 48.98], [-2.57, 0.78, 48.49], [-4.46, -0.85, 48.49], [-2.11, -1.67, 48.5], [-3.05, -0.58, 47.94], [-3.04, -0.59, 46.4], [-6.11, -1.16, 46.4], [-5.08, 1.77, 46.34], [-9.16, -1.75, 44.8], [-5.56, 0.42, 44.26], [-7.74, -1.49, 44.26], [-5.0, -2.42, 44.26], [-3.05, -0.58, 43.69], [-6.1, -1.17, 41.92], [-3.59, -2.16, 41.35], [-1.41, -0.26, 41.35], [-4.15, 0.68, 41.35], [-9.16, -1.75, 40.8], [-4.07, -3.52, 39.27], [-3.05, -0.58, 39.22], [-6.1, -1.17, 39.17], [-6.1, -1.17, 37.64], [-6.58, -2.53, 37.09], [-4.69, -0.9, 37.09], [-7.04, -0.07, 37.09], [-4.07, -3.52, 36.52], [-3.05, -0.58, 34.75], [-5.63, 0.2, 34.11], [-7.52, -1.44, 34.11], [-5.16, -2.26, 34.11], [-6.1, -1.17, 33.56], [-6.1, -1.17, 32.03], [-6.07, 7.01, 31.99], [-3.0, -0.56, 32.09], [-3.04, -0.59, 30.54], [-3.51, -1.96, 30.03], [-1.64, -0.32, 29.96], [-3.99, 0.5, 30.0], [-6.1, -1.17, 29.34]], "largest_force_eV_per_A": 0.079}, "notes_on_the_results": {"warnings": ["In the slab of Ba₃P₂O₈, the elements' potentials have shifted from the bulk's by amounts that differ by 0.30 eV, and their mean places its edges.", "The joined cell has rearranged, moving an atom of P in Ba₃P₂O₈ by 1.5 Å, and another search could end elsewhere."]}, "run_times": ["structure search with the learned potential PET-MAD and D3 (261 atoms): 1,399 s on 16 vCPUs (AMD EPYC).", "r²SCAN+rVV10 potentials and edges of a bulk crystal in our DFT code, 2 runs (5 to 13 atoms): 5 s each on 16 vCPUs (AMD EPYC).", "HSE06 band edges of a bulk crystal in our DFT code, 2 runs (5 to 13 atoms): 7 to 21 s each on 16 vCPUs (AMD EPYC, Intel Xeon).", "r²SCAN+rVV10 relaxation of a slab in our DFT code, 3 runs (105 to 261 atoms): 97 to 1,711 s each on 16 vCPUs (Intel Xeon).", "r²SCAN+rVV10 single point of a slab in our DFT code, 3 runs (105 to 261 atoms): 45 to 535 s each on 16 vCPUs (AMD EPYC, Intel Xeon)."]}